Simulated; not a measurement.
{"formula": "FrAu3S2", "space_group": "P-3m1", "property": "orbital make-up of the electronic states", "method": {"name": "r²SCAN+rVV10, with Löwdin's projections of the states", "program": "our DFT code", "known_error": "In our tests on 61 crystals, our DFT code and VASP agreed within 0.05 eV on a centre and 1 point on a share nine times in ten, but another choice of orbitals often changes a share by 10 to 60% of itself, and typically moves a centre by 0.1 eV, or by 0.3 for an early metal's d and 0.7 for a metal's p."}, "notes": ["Our DFT code projects the states on free atoms' orbitals, made orthogonal by Löwdin's method, and our own script averages over energy, so counts and shares are approximate.", "A shell's centre is the mean energy of the middle 80% of its filled states, over all its element's atoms, and its marks are the means around their 10% and 90% points. Its count includes its share of the bonds, so a formally empty shell has one too.", "Energies are from the valence-band top, and states are counted down to −12 eV, or −17 for S 3p. A shell may have gaps between its marks, so its centre is a mean and needn't be a level. Weight in a distant band can pull a mark far out, and the centre too.", "The shares of the highest filled and the lowest empty state are means over any states that are degenerate with them. Those within 0.3 eV can differ, since a flatter band nearby can outweigh that state.", "These states are calculated without spin–orbit coupling, which would split Au 5d.", "The remaining notes are on the crystal's structure and ground state.", "Nearly all the compounds of Fr from which the hull is built are copies of like elements' compounds, so a missing competing phase is likelier than usual.", "The gap in r²SCAN+rVV10 is typically 20 to 30% too narrow, by our tests.", "With spin–orbit coupling a gap in r²SCAN+rVV10 is usually too narrow, so it needn't be nearer the real one than the gap without."], "caution": "Some of these results are doubtful; see the notes after them.", "values": {"filled_shells": {"Au 5d": {"electrons_per_atom": 9.6, "centre_eV": -3.2, "lower_mark_eV": -5.2, "upper_mark_eV": -1.6}, "S 3p": {"electrons_per_atom": 4.7, "centre_eV": -3.34, "lower_mark_eV": -6.2, "upper_mark_eV": -0.8}}, "shares_within_0.3_eV_of_the_valence_band_top_percent": {"Au 5d": 47, "S 3p": 26, "the rest": 27}, "shares_within_0.3_eV_of_the_conduction_band_bottom_percent": {"S 3p": 4, "Au 5d": 2, "the rest": 95}, "shares_of_the_highest_filled_state_percent": {"Au 5d": 48, "S 3p": 24, "the rest": 28}, "shares_of_the_lowest_empty_state_percent": {"S 3p": 2, "Au 5d": 1, "the rest": 97}}, "structure": {"cell": {"a": 6.307, "c": 4.964}, "sites": [["Fr", "1a", 0, 0, 0], ["Au", "3f", 0.5, 0, 0.5], ["S", "2d", "1/3", "2/3", 0.2083]], "relaxed_in": "r²SCAN+rVV10", "starting_structure": "a guess, made by putting other elements into another crystal's structure, with its cell estimated from like compounds, by learned potentials and a fit to DFT's volumes"}, "ground_state": {"method": "r²SCAN+rVV10", "program": "our DFT code", "energy_above_hull_meV_per_atom": 0, "magnetic_order": "none"}, "notes_on_the_results": {"notes": ["The rest of the states lies in shells that aren't named, such as most elements' outer s, or in no orbital, as between the atoms. At the conduction-band bottom it is so large that the named shells are a poor description. Most metals' empty p shells aren't projected on, so their neighbours' counts and shares take in part of that weight."]}, "run_times": {"this_property": ["Our DFT code, r²SCAN+rVV10 single point with density of states (6 atoms, 5×5×5 k-mesh, 1,100-point k-mesh for the density of states): 12 s on 16 vCPUs (Intel Xeon)."]}}